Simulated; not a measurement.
{"material": "Cmcm TaB(001) on I-42m Ag₂ZnSnS₄(103)", "family": "metals on semiconductors and insulators", "design": {"substrate": "Ag2ZnSnS4", "film": "TaB", "fit": 1}, "method": "One abrupt interface between two stoichiometric slabs in vacuum, at 0 K, with the film strained to the substrate. Indices are on the axes of each space group's standard setting. Each crystal was relaxed beforehand in r²SCAN+rVV10 in VASP. The learned potential PET-MAD ranked its faces and endings, and with D3 chose the arrangement, and but for magnetic metals and some other magnets set the film's thinning and inner displacements and each slab's far face, which DFT holds as they are. r²SCAN+rVV10 in our DFT code (PAW, 480 eV, dipole correction) relaxed up to 6 Å on each side of the interface, and the same atoms of each slab alone, for up to three pairs of endings. The values are those of the pair with the highest work of separation less the cost of its two cuts, which is the potential's less what the bare slabs gain in DFT. Band edges are those of the unstrained bulk crystals in HSE06, plus any spin–orbit shift from r²SCAN in VASP, lined up by the atoms' potentials in each slab's middle, and followed to the interface along any field there.", "check_against_measurements": {"summary": "The barriers were compared with published measurements on 249 pairs, whatever face was measured and with a pair's two barriers related by its measured gap, and were 0.45 eV off for electrons and 0.53 for holes (root mean square), with the largest misses on wide gaps. Their differences between two substrates under one metal beat predicting none, though for electrons only narrowly without the gaps of over 5 eV, but those between two metals on one substrate didn't: they were 0.44 eV off against 0.38, though 70% of those measured at 0.2 eV or more had the right sign. The works were compared with those of 62 pairs, mostly from liquid drops on ceramics or glass and then raised by 28% (the median by which the solid metals' calculated surface energies exceed their liquids' measured surface tensions), and were 0.76 J/m² too high on average, most of all on nitrides, SiC and diamond, and their differences were worse than predicting none (1.04 against 0.54 J/m²). The dipole is unchecked. Where two metals' barriers were calculated to differ by 0.65 eV or more, the measured difference was typically a third of that, so a ranking of metals is the calculation's, and may not hold in real contacts. The 25 electron barriers that were calculated at 0.6 eV or less, with 1.5 eV or more for holes, were 0.5 eV too low on average. About a fifth of the library was added after this comparison: most of its magnets, ordered alloys and semimetals, every crystal of over 24 atoms, and those with Pr, Nd or a noble gas. Eleven electron barriers with those metals, seven of them Cr's, were then 0.77 eV off, or 0.43 without Cr on BN, which was 2.2 eV too low. Three more were stopped unfinished.", "properties": {"electron barrier": {"bar": "missed, with an error in a change of substrate of 0.63 eV, against a bar of 0.40 and 1.31 for predicting no change", "least_change_taken_as_resolved": "0.65 eV"}, "hole barrier": {"bar": "missed, with an error in a change of substrate of 0.80 eV, against a bar of 0.40 and 1.71 for predicting no change", "least_change_taken_as_resolved": "0.8 eV"}}, "failed": {"a barrier's change between two metals on one substrate": "an error of 0.44 eV, against a bar of 0.40 and 0.38 for predicting no change", "work of separation": "an error in a change of 1.04 J/m², against a bar of 0.45 and 0.54 for predicting no change"}}, "known_limit": "Against measurements of liquid metals on crystals with a gap, this method's works of separation did worse than predicting no change. They are those of ideal, clean faces, and can be many times the measured ones, above all on diamond, SiC and nitrides. Our DFT code often warns that a k-mesh, which is shifted off Γ, lacks the crystal's symmetry. For 107 bulk crystals with that warning, the HSE06 gaps were within 0.1 eV of VASP's. Its effect on the slabs is untested.", "warnings": ["Nothing tests how far the two crystals would react in time, or whether this interface could be grown. Other faces, endings or oxygen contents can give very different values."], "caution": "Some of these results are doubtful; see the notes after them.", "substrate": {"formula": "Ag2ZnSnS4", "space_group": "I-42m", "lattice_lengths_A": [5.451, 5.451, 12.152], "face": "(103)", "cells_in_the_ending": 1, "outer_planes_before_relaxing": "SnS, S at 0.6 Å, Ag at 1.1 Å, S at 1.6 Å", "on_the_relaxed_bare_face": "each element's outermost atom lies at a depth of 0.0 Å for S, 0.9 Å for Sn, 1.6 Å for Ag and 1.8 Å for Zn", "hse06_gap_eV": 1.32, "r2scan_rvv10_gap_without_spin_orbit_coupling_eV": 0.64, "spin_orbit_coupling_included": true, "bare_ionisation_energy_eV": 6.16, "bare_electron_affinity_eV": 4.83}, "film": {"formula": "TaB", "space_group": "Cmcm", "lattice_lengths_A": [3.273, 8.664, 3.15], "face": "(001)", "cells_in_the_ending": 1, "outer_planes_before_relaxing": "TaB, TaB at 1.6 Å", "on_the_relaxed_bare_face": "each element's outermost atom lies at a depth of 0.0 Å for Ta and 0.0 Å for B", "note": "The lattice lengths are the unstrained crystal's, and the bare levels the strained film's.", "bare_work_function_eV": 3.68}, "fit": "8 cells of TaB(001) on 2 of Ag₂ZnSnS₄(103), with [2-10] along [3-1-1], in 111.0 Å² and 240 atoms; the film is strained by +0.9% and −2.9% in the plane and +0.6% along its normal", "values": {"electron_barrier_eV": 0.89, "hole_barrier_eV": 0.44, "work_of_separation_J_per_m2": 2.55, "shortest_distance_across_A": 1.88, "interface_dipole_eV": -2.03}, "standard_errors": {"electron_barrier_eV": 0.2, "hole_barrier_eV": 0.2, "interface_dipole_eV": 0.2}, "definitions": {"electron_barrier_eV": "The substrate's conduction edge less the Fermi level.", "hole_barrier_eV": "The Fermi level less the substrate's valence edge.", "work_of_separation_J_per_m2": "The energy to part the interface into two relaxed slabs, with the film still strained.", "shortest_distance_across_A": "The shortest distance between an atom of the substrate and one of the film.", "interface_dipole_eV": "How far joining raises the film's levels against the substrate's, from where a common vacuum level puts them.", "standard_errors": "Rough allowances for tied endings, a field in a slab, charge in r²SCAN's bands or a semimetal's gap on the k-mesh. They aren't statistical, and leave out the method's own error."}, "search": ["the learned potential PET-MAD, with D3's dispersion, relaxed 32 placings of 2 pairs of endings, and has a work of separation of 2.71 J/m² for this one", "Ag₂ZnSnS₄ ends, before relaxing and in one cell of its face, in SnS, S at 0.6 Å, Ag at 1.1 Å, S at 1.6 Å", "TaB ends, before relaxing and in one cell of its face, in TaB, TaB at 1.6 Å"], "other_endings": ["in the same DFT with Ag₂ZnSnS₄ ending in Ag, S at 0.5 Å, Zn at 0.8 Å, S at 1.1 Å, which ranks 0.43 J/m² behind: electron barrier 0.39 eV, hole barrier 0.94 eV, dipole −1.45 eV and work of separation 2.12 J/m², with a bare ionisation energy of 6.07 eV for Ag₂ZnSnS₄ and B–Zn nearest across (its joined cell's furthest atom, of S, moved 1.70 Å; less sure, for a rearranged joined cell and the start of a reaction or of mixing)"], "bonding": "shortest distance across 1.88 Å (B–S, the film's atom first); contacts within 1.17 times their covalent radii and 0.7 Å of both atoms' shortest: B–S 3.6 per nm² at 1.88–1.93 Å, B–Ag 0.9 per nm² at 2.22 Å, Ta–S 10.8 per nm² at 2.44–2.58 Å, B–Sn 0.9 per nm² at 2.60 Å, Ta–Ag 1.8 per nm² at 2.88–3.01 Å, Ta–Sn 1.8 per nm² at 3.04–3.17 Å", "structure": {"cell_A": [[2.725, 10.186, 0.0], [-10.901, 0.0, 0.0], [0.0, 0.0, 48.0]], "symbols": "Ag S Zn S Ag S Sn S Ag S Zn S Ag S Sn S Ag S Zn S Ag S Sn S Ag S Zn S Ag S Sn S Ag S Zn S Ag S Sn S Ag S Zn S Ag S Sn S Ag S Zn S Ag S Sn S Ag S Zn S Ag S Sn S Ag S Zn S Ag S Sn S Ag S Zn S Ag S Sn S Ag S Zn S Ag S Sn S Ag S Zn S Ag S Sn S Ag S Zn S Ag S Sn S Ag S Zn S Ag S Sn S Ta B Ta B Ta B Ta B Ta B Ta B Ta B Ta B Ta B Ta B Ta B Ta B Ta B Ta B Ta B Ta B Ta B Ta B Ta B Ta B Ta B Ta B Ta B Ta B Ta B Ta B Ta B Ta B Ta B Ta B Ta B Ta B Ta B Ta B Ta B Ta B Ta B Ta B Ta B Ta B Ta B Ta B Ta B Ta B Ta B Ta B Ta B Ta B Ta B Ta B Ta B Ta B Ta B Ta B Ta B Ta B Ta B Ta B Ta B Ta B Ta B Ta B Ta B Ta B", "substrate_atoms": 112, "positions_from_the_learned_potential_A": [[-2.83, 3.3, 7.45], [-4.42, 1.69, 6.84], [-5.95, 10.04, 7.69], [-6.8, 8.09, 7.17], [-5.37, 6.88, 8.57], [-1.18, 4.33, 8.72], [-5.56, 2.15, 8.95], [-1.43, 0.12, 9.18], [-2.36, 8.37, 9.45], [-3.88, 6.3, 10.34], [-2.71, 4.3, 10.54], [-4.04, 2.41, 10.86], [-2.71, 0.29, 11.35], [-6.85, 8.45, 11.89], [-5.45, 6.5, 12.18], [-1.4, 4.54, 12.47], [-5.45, 2.5, 12.99], [-1.33, 0.4, 13.48], [-2.73, 8.68, 13.81], [-4.05, 6.78, 14.14], [-2.73, 4.69, 14.62], [-4.12, 2.64, 15.14], [-2.73, 0.69, 15.43], [-6.85, 8.92, 15.72], [-5.45, 6.87, 16.24], [-1.33, 4.77, 16.73], [-5.45, 2.87, 17.06], [-1.33, 0.97, 17.39], [-2.73, 9.06, 17.87], [-4.12, 7.02, 18.39], [-2.73, 5.06, 18.68], [-4.12, 3.11, 18.97], [-2.73, 1.06, 19.5], [-6.78, 9.15, 19.98], [-5.45, 7.25, 20.31], [-6.78, 5.35, 20.64], [-5.45, 3.25, 21.12], [-1.4, 1.2, 21.64], [-2.73, 9.44, 21.93], [-4.12, 7.48, 22.22], [-2.73, 5.44, 22.75], [-4.05, 3.34, 23.23], [-2.65, 1.56, 23.58], [-6.65, 9.71, 23.84], [-5.38, 7.58, 24.46], [-6.68, 5.5, 24.84], [-5.07, 3.64, 25.51], [-1.53, 1.81, 25.6], [-5.55, 0.1, 25.43], [-3.6, 8.01, 26.19], [-2.31, 6.22, 26.66], [-3.94, 5.61, 28.53], [-2.9, 2.49, 27.6], [-10.3, 0.98, 28.53], [-5.02, 9.4, 27.79], [-6.83, 7.54, 28.15], [-8.28, 3.3, 7.45], [-9.87, 1.69, 6.84], [-0.5, 10.04, 7.69], [-1.35, 8.09, 7.17], [0.08, 6.88, 8.57], [-6.63, 4.33, 8.72], [-0.1, 2.15, 8.95], [-6.88, 0.12, 9.18], [-7.81, 8.37, 9.45], [1.57, 6.3, 10.34], [-8.16, 4.3, 10.54], [-9.49, 2.41, 10.86], [-8.16, 0.29, 11.35], [-1.4, 8.45, 11.89], [0.0, 6.5, 12.18], [-6.85, 4.54, 12.47], [0.0, 2.5, 12.99], [-6.78, 0.4, 13.48], [-8.18, 8.68, 13.81], [1.4, 6.78, 14.14], [-8.18, 4.69, 14.62], [-9.57, 2.64, 15.14], [-8.18, 0.69, 15.43], [-1.4, 8.92, 15.72], [0.0, 6.87, 16.24], [-6.78, 4.77, 16.73], [0.0, 2.87, 17.06], [-6.78, 0.97, 17.39], [-8.18, 9.06, 17.87], [1.33, 7.02, 18.39], [-8.18, 5.06, 18.68], [-9.57, 3.11, 18.97], [-8.18, 1.06, 19.5], [-1.33, 9.15, 19.98], [0.0, 7.25, 20.31], [-1.33, 5.35, 20.64], [0.0, 3.25, 21.12], [-6.85, 1.2, 21.64], [-8.18, 9.44, 21.93], [1.33, 7.48, 22.22], [-8.18, 5.44, 22.75], [-9.5, 3.34, 23.23], [-8.15, 1.55, 23.57], [-1.16, 9.72, 23.76], [-0.37, 7.32, 24.13], [-1.42, 5.24, 24.85], [0.39, 3.58, 25.57], [-7.02, 1.99, 25.68], [2.35, 9.84, 25.38], [1.2, 7.8, 26.14], [-7.89, 6.5, 26.4], [-8.36, 4.44, 28.49], [-5.81, 2.24, 28.03], [-1.72, 9.51, 28.48], [0.99, 9.04, 28.35], [-0.62, 6.13, 28.21], [-3.75, 7.89, 41.16], [-1.63, 9.45, 41.09], [-6.02, 0.05, 39.64], [-5.28, 8.78, 39.58], [-3.71, 7.92, 38.02], [-1.7, 9.4, 38.01], [-6.01, 0.05, 36.44], [-5.3, 8.77, 36.44], [-3.71, 7.91, 34.86], [-1.7, 9.39, 34.86], [-6.01, 0.06, 33.29], [-5.3, 8.75, 33.31], [-3.69, 7.91, 31.69], [-1.72, 9.37, 31.69], [-6.03, 0.07, 30.15], [-5.25, 8.8, 30.31], [0.68, 9.16, 41.16], [0.07, 0.54, 41.09], [-1.59, 1.32, 39.64], [-0.85, 10.05, 39.58], [0.72, 9.2, 38.02], [0.01, 0.49, 38.01], [-1.58, 1.33, 36.44], [-0.87, 10.04, 36.44], [0.72, 9.19, 34.86], [0.01, 0.49, 34.86], [-1.59, 1.32, 33.28], [-0.87, 10.03, 33.27], [0.73, 9.21, 31.68], [-0.02, 0.49, 31.69], [-1.53, 1.36, 30.01], [-0.89, 10.03, 30.2], [-6.14, 4.07, 41.16], [-4.02, 5.63, 41.09], [-5.68, 6.42, 39.64], [-7.67, 4.96, 39.58], [-6.09, 4.1, 38.02], [-4.08, 5.58, 38.01], [-5.67, 6.42, 36.44], [-7.68, 4.95, 36.44], [-6.09, 4.1, 34.86], [-4.08, 5.58, 34.86], [-5.67, 6.42, 33.27], [-7.68, 4.94, 33.26], [-6.08, 4.11, 31.66], [-4.1, 5.54, 31.67], [-5.66, 6.52, 30.07], [-7.68, 4.98, 30.19], [-1.71, 5.34, 41.16], [0.41, 6.9, 41.09], [-1.25, 7.69, 39.64], [-3.24, 6.23, 39.58], [-1.66, 5.38, 38.02], [0.35, 6.85, 38.01], [-1.24, 7.69, 36.44], [-3.26, 6.22, 36.44], [-1.66, 5.37, 34.86], [0.35, 6.86, 34.86], [-1.24, 7.69, 33.27], [-3.26, 6.2, 33.28], [-1.67, 5.34, 31.7], [0.33, 6.85, 31.7], [-1.17, 7.64, 30.06], [-3.23, 6.19, 30.21], [-8.18, 6.62, 41.16], [-6.06, 8.17, 41.09], [-7.72, 8.96, 39.64], [1.19, 7.5, 39.58], [-8.14, 6.65, 38.02], [-6.12, 8.13, 38.01], [-7.72, 8.97, 36.44], [1.17, 7.49, 36.44], [-8.14, 6.65, 34.86], [-6.12, 8.12, 34.87], [-7.72, 8.98, 33.28], [1.17, 7.5, 33.29], [-8.14, 6.66, 31.69], [-6.14, 8.12, 31.72], [-7.61, 8.99, 30.07], [1.2, 7.51, 30.26], [-4.09, 1.52, 41.16], [-1.97, 3.08, 41.09], [-3.64, 3.87, 39.64], [-5.62, 2.41, 39.58], [-4.05, 1.56, 38.02], [-2.04, 3.03, 38.01], [-3.63, 3.87, 36.44], [-5.64, 2.4, 36.44], [-4.05, 1.55, 34.86], [-2.04, 3.03, 34.87], [-3.63, 3.87, 33.28], [-5.64, 2.4, 33.28], [-4.06, 1.54, 31.69], [-2.06, 2.99, 31.72], [-3.58, 3.8, 30.1], [-5.65, 2.38, 30.23], [0.33, 2.8, 41.16], [-8.45, 4.35, 41.09], [0.79, 5.14, 39.64], [-1.2, 3.68, 39.58], [0.38, 2.83, 38.02], [-8.51, 4.31, 38.01], [0.8, 5.15, 36.44], [-1.21, 3.67, 36.44], [0.38, 2.83, 34.86], [-8.51, 4.31, 34.86], [0.8, 5.16, 33.27], [-1.22, 3.66, 33.31], [0.37, 2.87, 31.7], [-8.54, 4.3, 31.67], [0.76, 5.22, 30.04], [-1.26, 3.62, 30.27], [-8.52, 0.25, 41.16], [-6.4, 1.81, 41.09], [-8.07, 2.6, 39.64], [-10.05, 1.14, 39.58], [-8.48, 0.28, 38.02], [-6.47, 1.76, 38.01], [-8.06, 2.6, 36.44], [-10.07, 1.13, 36.44], [-8.48, 0.28, 34.87], [-6.47, 1.76, 34.86], [-8.06, 2.62, 33.28], [-10.08, 1.13, 33.29], [-8.45, 0.28, 31.75], [-6.49, 1.75, 31.72], [-8.03, 2.61, 30.12], [-9.99, 1.16, 30.32]], "relaxed_positions_A": [[-2.83, 3.3, 7.45], [-4.42, 1.69, 6.84], [-5.95, 10.04, 7.69], [-6.8, 8.09, 7.17], [-5.37, 6.88, 8.57], [-1.18, 4.33, 8.72], [-5.56, 2.15, 8.95], [-1.43, 0.12, 9.18], [-2.36, 8.37, 9.45], [-3.88, 6.3, 10.34], [-2.71, 4.3, 10.54], [-4.04, 2.41, 10.86], [-2.71, 0.29, 11.35], [-6.85, 8.45, 11.89], [-5.45, 6.5, 12.18], [-1.4, 4.54, 12.47], [-5.45, 2.5, 12.99], [-1.33, 0.4, 13.48], [-2.73, 8.68, 13.81], [-4.05, 6.78, 14.14], [-2.73, 4.69, 14.62], [-4.12, 2.64, 15.14], [-2.73, 0.69, 15.43], [-6.85, 8.92, 15.72], [-5.45, 6.87, 16.24], [-1.33, 4.77, 16.73], [-5.45, 2.87, 17.06], [-1.33, 0.97, 17.39], [-2.73, 9.06, 17.87], [-4.12, 7.02, 18.39], [-2.73, 5.06, 18.68], [-4.12, 3.11, 18.97], [-2.73, 1.06, 19.5], [-6.78, 9.15, 19.98], [-5.45, 7.25, 20.31], [-6.78, 5.35, 20.64], [-5.45, 3.25, 21.12], [-1.4, 1.2, 21.64], [-2.73, 9.44, 21.93], [-4.12, 7.48, 22.22], [-2.73, 5.44, 22.75], [-4.05, 3.34, 23.23], [-2.64, 1.57, 23.57], [-6.76, 9.8, 23.91], [-5.41, 7.74, 24.41], [-6.41, 5.45, 24.7], [-4.96, 3.58, 25.51], [-1.58, 1.8, 25.63], [-5.6, 0.1, 25.47], [-3.66, 8.04, 26.22], [-2.32, 6.27, 26.66], [-3.95, 5.66, 28.57], [-2.95, 2.56, 27.67], [-10.69, 0.79, 28.56], [-5.0, 9.43, 27.79], [-6.82, 7.57, 28.14], [-8.28, 3.3, 7.45], [-9.87, 1.69, 6.84], [-0.5, 10.04, 7.69], [-1.35, 8.09, 7.17], [0.08, 6.88, 8.57], [-6.63, 4.33, 8.72], [-0.1, 2.15, 8.95], [-6.88, 0.12, 9.18], [-7.81, 8.37, 9.45], [1.57, 6.3, 10.34], [-8.16, 4.3, 10.54], [-9.49, 2.41, 10.86], [-8.16, 0.29, 11.35], [-1.4, 8.45, 11.89], [0.0, 6.5, 12.18], [-6.85, 4.54, 12.47], [0.0, 2.5, 12.99], [-6.78, 0.4, 13.48], [-8.18, 8.68, 13.81], [1.4, 6.78, 14.14], [-8.18, 4.69, 14.62], [-9.57, 2.64, 15.14], [-8.18, 0.69, 15.43], [-1.4, 8.92, 15.72], [0.0, 6.87, 16.24], [-6.78, 4.77, 16.73], [0.0, 2.87, 17.06], [-6.78, 0.97, 17.39], [-8.18, 9.06, 17.87], [1.33, 7.02, 18.39], [-8.18, 5.06, 18.68], [-9.57, 3.11, 18.97], [-8.18, 1.06, 19.5], [-1.33, 9.15, 19.98], [0.0, 7.25, 20.31], [-1.33, 5.35, 20.64], [0.0, 3.25, 21.12], [-6.85, 1.2, 21.64], [-8.18, 9.44, 21.93], [1.33, 7.48, 22.22], [-8.18, 5.44, 22.75], [-9.5, 3.34, 23.23], [-8.14, 1.55, 23.57], [-1.19, 9.72, 23.79], [-0.58, 7.27, 24.0], [-1.49, 5.18, 24.91], [0.4, 3.56, 25.58], [-7.0, 2.04, 25.7], [2.13, 9.8, 25.48], [1.54, 7.41, 25.61], [-7.56, 6.33, 26.34], [-8.4, 4.49, 28.53], [-5.88, 2.23, 28.08], [-1.62, 9.62, 28.58], [1.02, 8.33, 27.87], [-0.61, 6.29, 28.2], [-3.8, 7.92, 41.23], [-1.68, 9.48, 41.17], [-6.06, 0.08, 39.72], [-5.33, 8.81, 39.66], [-3.75, 7.95, 38.1], [-1.74, 9.43, 38.09], [-6.06, 0.09, 36.52], [-5.34, 8.8, 36.52], [-3.76, 7.95, 34.93], [-1.74, 9.43, 34.93], [-6.06, 0.08, 33.35], [-5.34, 8.79, 33.37], [-3.74, 7.95, 31.77], [-1.76, 9.42, 31.75], [-6.08, 0.09, 30.2], [-5.31, 8.82, 30.33], [0.63, 9.19, 41.23], [0.03, 0.57, 41.17], [-1.64, 1.36, 39.72], [-0.9, 10.08, 39.66], [0.68, 9.23, 38.1], [-0.04, 0.52, 38.09], [-1.63, 1.36, 36.52], [-0.91, 10.07, 36.52], [0.67, 9.23, 34.93], [-0.04, 0.52, 34.92], [-1.63, 1.36, 33.34], [-0.92, 10.07, 33.34], [0.7, 9.24, 31.75], [-0.06, 0.52, 31.73], [-1.61, 1.46, 30.14], [-0.89, 10.09, 30.27], [-6.18, 4.1, 41.23], [-4.06, 5.66, 41.17], [-5.72, 6.45, 39.72], [-7.71, 4.99, 39.66], [-6.13, 4.13, 38.1], [-4.12, 5.61, 38.09], [-5.72, 6.45, 36.52], [-7.73, 4.98, 36.52], [-6.15, 4.13, 34.93], [-4.13, 5.61, 34.92], [-5.71, 6.45, 33.33], [-7.73, 4.97, 33.33], [-6.13, 4.14, 31.74], [-4.14, 5.58, 31.73], [-5.7, 6.54, 30.11], [-7.71, 5.02, 30.25], [-1.75, 5.37, 41.23], [0.37, 6.93, 41.17], [-1.3, 7.72, 39.72], [-3.28, 6.26, 39.66], [-1.71, 5.41, 38.1], [0.3, 6.89, 38.09], [-1.29, 7.73, 36.52], [-3.3, 6.25, 36.52], [-1.71, 5.41, 34.93], [0.3, 6.88, 34.94], [-1.29, 7.72, 33.35], [-3.3, 6.24, 33.34], [-1.71, 5.39, 31.77], [0.3, 6.88, 31.79], [-1.23, 7.7, 30.18], [-3.27, 6.24, 30.26], [-8.23, 6.65, 41.23], [-6.1, 8.21, 41.17], [-7.77, 9.0, 39.72], [1.15, 7.53, 39.66], [-8.18, 6.68, 38.1], [-6.17, 8.16, 38.09], [-7.76, 9.0, 36.52], [1.13, 7.53, 36.52], [-8.18, 6.68, 34.93], [-6.17, 8.16, 34.93], [-7.76, 9.01, 33.34], [1.13, 7.53, 33.37], [-8.18, 6.69, 31.76], [-6.18, 8.16, 31.77], [-7.72, 8.98, 30.11], [1.16, 7.52, 30.34], [-4.14, 1.55, 41.23], [-2.02, 3.11, 41.17], [-3.68, 3.9, 39.72], [-5.67, 2.44, 39.66], [-4.09, 1.59, 38.1], [-2.08, 3.07, 38.09], [-3.67, 3.91, 36.52], [-5.68, 2.43, 36.52], [-4.1, 1.59, 34.93], [-2.08, 3.06, 34.94], [-3.68, 3.91, 33.35], [-5.69, 2.43, 33.35], [-4.11, 1.59, 31.77], [-2.1, 3.05, 31.8], [-3.63, 3.84, 30.16], [-5.69, 2.39, 30.28], [0.29, 2.83, 41.23], [-8.49, 4.39, 41.17], [0.75, 5.18, 39.72], [-1.24, 3.71, 39.66], [0.34, 2.86, 38.1], [-8.55, 4.34, 38.09], [0.76, 5.18, 36.52], [-1.26, 3.71, 36.52], [0.33, 2.86, 34.93], [-8.56, 4.34, 34.92], [0.77, 5.18, 33.34], [-1.26, 3.7, 33.38], [0.32, 2.9, 31.74], [-8.58, 4.33, 31.72], [0.72, 5.27, 30.1], [-1.3, 3.7, 30.32], [-8.57, 0.28, 41.23], [-6.44, 1.84, 41.17], [-8.11, 2.63, 39.72], [-10.1, 1.17, 39.66], [-8.52, 0.31, 38.1], [-6.51, 1.79, 38.09], [-8.1, 2.63, 36.52], [-10.11, 1.16, 36.52], [-8.53, 0.31, 34.93], [-6.52, 1.79, 34.93], [-8.11, 2.64, 33.33], [-10.12, 1.16, 33.33], [-8.52, 0.32, 31.77], [-6.53, 1.78, 31.77], [-8.05, 2.66, 30.18], [-10.05, 1.19, 30.28]], "largest_force_eV_per_A": 0.061}, "notes_on_the_results": {"warnings": ["The Fermi level has reached r²SCAN's own valence band, whose carriers hold it back, so the barriers are less sure. The edges are read just behind the relaxed atoms.", "The joined cell has rearranged, moving an atom of Ag in Ag₂ZnSnS₄ by 2.4 Å, and another search could end elsewhere.", "The crystals have begun to react or mix, and the values include that. These atoms have lost at least half of their shortest bonds to their own crystal, and are bonded to the other: 3 S of Ag₂ZnSnS₄ (from Ag to B), 1 Ag of Ag₂ZnSnS₄ (from S to Ta) and 1 S of Ag₂ZnSnS₄ (from Sn to B)."]}, "run_times": ["structure search with the learned potential PET-MAD and D3 (240 atoms): 587 s on 16 vCPUs (AMD EPYC).", "r²SCAN+rVV10 potentials and edges of a bulk crystal in our DFT code (8 atoms): 5 s on 16 vCPUs (AMD EPYC).", "HSE06 band edges of a bulk crystal in our DFT code (8 atoms): 12 s on 16 vCPUs (AMD EPYC).", "r²SCAN+rVV10 relaxation of a slab in our DFT code, 5 runs (112 to 240 atoms): 98 to 1,073 s each on 16 vCPUs (AMD EPYC).", "r²SCAN+rVV10 single point of a slab in our DFT code, 2 runs (240 atoms): 453 to 768 s each on 60 vCPUs (AMD EPYC).", "r²SCAN+rVV10 single point of a slab in our DFT code, 3 runs (112 to 128 atoms): 251 to 390 s each on 16 vCPUs (AMD EPYC, Intel Xeon)."]}